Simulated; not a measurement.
{"material": "P4₂/mnm GeO₂(100) on P2/c InTaO₄(010)", "family": "junctions of semiconductors and insulators", "design": {"substrate": "InTaO4", "film": "GeO2", "fit": 1}, "method": "One abrupt interface between two stoichiometric slabs in vacuum, at 0 K, with the film strained to the substrate. Each crystal was relaxed beforehand in r²SCAN+rVV10 in VASP. The learned potential PET-MAD ranked its faces and endings, and with D3 chose the arrangement, and but for a ferromagnet set the film's thinning and inner displacements and each slab's far face, which DFT holds as they are. r²SCAN+rVV10 in our DFT code (PAW, 480 eV, dipole correction) relaxed up to 6 Å on each side of the interface, and the same atoms of each slab alone, for up to three pairs of endings. The values are those of the pair with the highest work of separation less what its two cuts cost in the potential. Band edges are those of the unstrained bulk crystals in HSE06, plus any spin–orbit shift from r²SCAN in VASP, lined up by the atoms' potentials in each slab's middle, and followed to the interface along any field there.", "check_against_measurements": {"summary": "The valence offsets were compared with published measurements on 103 pairs, whatever face was measured, and the conduction offsets on 40, many of them derived from measured gaps. They were 0.91 and 0.93 eV off (root mean square). Half of the valence offsets were within 0.38 eV, but 19 missed by over 1 eV, and the worst by 3.9 eV. Sorted afterwards, those with a face that is said to be made neutral by a partly filled plane, or with a warning of a field, did no better than predicting no change, and those with a gap of over 6 eV were about 1.2 eV off. The work and the dipole are unchecked. About a fifth of the library was added after this comparison: most of its magnets, ordered alloys and semimetals, every crystal of over 24 atoms, and those with Pr, Nd or a noble gas.", "properties": {"valence offset": {"bar": "missed, with a mean error in a change of 0.92 eV, against a bar of 0.35 and 1.76 for predicting no change", "least_change_taken_as_resolved": "0.95 eV"}, "conduction offset": {"bar": "missed, with a mean error in a change of 0.70 eV, against a bar of 0.35 and 1.42 for predicting no change", "least_change_taken_as_resolved": "0.95 eV"}}}, "warnings": ["Nothing tests whether the two crystals would react, or whether this interface could be grown. Other faces, endings or oxygen contents can give very different values."], "substrate": {"formula": "InTaO4", "space_group": "P2/c", "lattice_lengths_A": [4.837, 5.782, 5.162], "face": "(010)", "cells_in_the_ending": 1, "outer_planes_before_relaxing": "O₂, In at 0.3 Å, Ta at 1.2 Å, O₂ at 1.6 Å", "hse06_gap_eV": 5.36, "spin_orbit_coupling_included": true, "bare_ionisation_energy_eV": 8.05, "bare_electron_affinity_eV": 2.69}, "film": {"formula": "GeO2", "space_group": "P4_2/mnm", "lattice_lengths_A": [4.4, 4.4, 2.875], "face": "(100)", "cells_in_the_ending": 1, "outer_planes_before_relaxing": "O, Ge at 0.9 Å, O at 1.7 Å, O at 2.2 Å", "hse06_gap_eV": 3.75, "spin_orbit_coupling_included": true, "bare_ionisation_energy_eV": 9.68, "bare_electron_affinity_eV": 5.93}, "fit": "4 cells of GeO₂(100) on 2 of InTaO₄(010), with [011] along [001], in 49.9 Å² and 192 atoms; the film is strained by +3.7% and −4.8% in the plane and +1.0% along its normal", "values": {"valence_offset_eV": -1.9, "conduction_offset_eV": -3.51, "work_of_separation_J_per_m2": 0.32, "shortest_distance_across_A": 2.53, "interface_dipole_eV": -0.27, "alignment": "staggered (type II), with the lower conduction edge in GeO₂ and the higher valence edge in InTaO₄"}, "standard_errors": {}, "definitions": {"valence_offset_eV": "The film's valence edge less the substrate's.", "conduction_offset_eV": "The film's conduction edge less the substrate's.", "work_of_separation_J_per_m2": "The energy to part the interface into two relaxed slabs, with the film still strained.", "shortest_distance_across_A": "The shortest distance between an atom of the substrate and one of the film.", "interface_dipole_eV": "How far joining raises the film's levels against the substrate's, from where a common vacuum level puts them."}, "search": ["the learned potential PET-MAD, with D3's dispersion, relaxed 32 placings, and has a work of separation of 0.32 J/m² for this one", "InTaO₄ ends, before relaxing and in one cell of its face, in O₂, In at 0.3 Å, Ta at 1.2 Å, O₂ at 1.6 Å", "GeO₂ ends, before relaxing and in one cell of its face, in O, Ge at 0.9 Å, O at 1.7 Å, O at 2.2 Å"], "other_endings": [], "bonding": "shortest distance across 2.53 Å (O–In, the film's atom first); contacts within 1.17 times their covalent radii and 0.7 Å of both atoms' shortest: none", "structure": {"cell_A": [[0.12, 5.161, 0.0], [-9.675, 0.0, 0.0], [0.0, 0.0, 56.0]], "symbols": "O O In Ta O O O O Ta In O O O O In Ta O O O O Ta In O O O O In Ta O O O O Ta In O O O O In Ta O O O O Ta In O O O O In Ta O O O O Ta In O O O O In Ta O O O O Ta In O O O O In Ta O O O O Ta In O O O O In Ta O O O O Ta In O O O Ge O O Ge O O Ge O O Ge O O Ge O O Ge O O Ge O O Ge O O Ge O O Ge O O Ge O O Ge O O Ge O O Ge O O Ge O O Ge O O Ge O O Ge O O Ge O O Ge O O Ge O O Ge O O Ge O O Ge O O Ge O O Ge O O Ge O O Ge O O Ge O O Ge O O Ge O O Ge O", "substrate_atoms": 96, "positions_from_the_learned_potential_A": [[-3.53, 2.28, 7.28], [-1.25, 0.31, 7.28], [-4.75, 3.88, 7.81], [-2.39, 1.29, 8.39], [-3.36, 4.89, 8.91], [-1.3, 2.85, 8.91], [-1.37, 0.31, 10.06], [-3.41, 2.28, 10.06], [-2.33, 3.87, 10.51], [-4.81, 1.29, 11.31], [-1.09, 3.09, 11.69], [-3.57, 4.65, 11.69], [-3.63, 2.07, 13.04], [-1.15, 0.51, 13.04], [-4.75, 3.87, 13.38], [-2.39, 1.29, 14.24], [-3.35, 4.84, 14.66], [-1.31, 2.91, 14.66], [-1.37, 0.33, 15.84], [-3.41, 2.25, 15.84], [-2.33, 3.87, 16.25], [-4.81, 1.29, 17.11], [-1.09, 3.09, 17.45], [-3.57, 4.65, 17.45], [-3.63, 2.07, 18.82], [-1.15, 0.51, 18.82], [-4.75, 3.87, 19.17], [-2.39, 1.29, 20.02], [-3.35, 4.84, 20.44], [-1.31, 2.91, 20.44], [-1.37, 0.33, 21.62], [-3.41, 2.25, 21.62], [-2.33, 3.87, 22.03], [-4.81, 1.29, 22.89], [-1.09, 3.09, 23.23], [-3.57, 4.65, 23.23], [-3.61, 2.08, 24.58], [-1.14, 0.52, 24.59], [-4.74, 3.87, 24.98], [-2.37, 1.32, 25.79], [-3.33, 4.89, 26.19], [-1.31, 2.94, 26.21], [-1.32, 0.33, 27.42], [-3.41, 2.34, 27.33], [-2.3, 3.91, 27.87], [-4.81, 1.31, 28.39], [-1.22, 2.92, 29.03], [-3.51, 4.87, 28.92], [-8.37, 2.28, 7.28], [-6.09, 0.31, 7.28], [0.09, 3.88, 7.81], [-7.23, 1.29, 8.39], [-8.2, 4.89, 8.91], [-6.13, 2.85, 8.91], [-6.21, 0.31, 10.06], [-8.25, 2.28, 10.06], [-7.17, 3.87, 10.51], [0.03, 1.29, 11.31], [-5.93, 3.09, 11.69], [-8.4, 4.65, 11.69], [-8.46, 2.07, 13.04], [-5.99, 0.51, 13.04], [0.09, 3.87, 13.38], [-7.23, 1.29, 14.24], [-8.18, 4.84, 14.66], [-6.15, 2.91, 14.66], [-6.21, 0.33, 15.84], [-8.24, 2.25, 15.84], [-7.17, 3.87, 16.25], [0.03, 1.29, 17.11], [-5.93, 3.09, 17.45], [-8.4, 4.65, 17.45], [-8.46, 2.07, 18.82], [-5.99, 0.51, 18.82], [0.09, 3.87, 19.17], [-7.23, 1.29, 20.02], [-8.18, 4.84, 20.44], [-6.15, 2.91, 20.44], [-6.21, 0.33, 21.62], [-8.24, 2.25, 21.62], [-7.17, 3.87, 22.03], [0.03, 1.29, 22.89], [-5.93, 3.09, 23.23], [-8.4, 4.65, 23.23], [-8.48, 2.06, 24.59], [-6.0, 0.49, 24.58], [0.09, 3.87, 24.96], [-7.25, 1.26, 25.78], [-8.19, 4.8, 26.19], [-6.17, 2.86, 26.17], [-6.21, 0.26, 27.32], [-8.28, 2.23, 27.42], [-7.19, 3.84, 27.84], [-9.63, 1.27, 28.72], [-5.95, 2.93, 28.89], [-8.29, 4.76, 29.02], [-9.42, 3.7, 48.72], [-1.22, 3.52, 47.73], [-0.57, 5.1, 46.96], [-0.58, 2.45, 46.36], [-8.56, 2.28, 45.54], [-2.01, 4.76, 44.67], [-9.3, 3.47, 44.18], [-1.28, 3.57, 43.31], [-0.48, 4.96, 42.44], [-0.54, 2.38, 41.96], [-8.56, 2.27, 41.09], [-2.01, 4.75, 40.22], [-9.3, 3.46, 39.74], [-1.28, 3.57, 38.87], [-0.48, 4.96, 37.99], [-0.54, 2.38, 37.52], [-8.56, 2.27, 36.64], [-2.01, 4.76, 35.76], [-9.3, 3.47, 35.27], [-1.28, 3.59, 34.44], [-0.51, 5.04, 33.57], [-0.62, 2.52, 33.0], [-8.53, 2.26, 32.24], [-2.11, 5.0, 31.25], [-2.19, 2.41, 48.72], [-3.67, 2.23, 47.73], [-3.02, 3.81, 46.96], [-3.03, 1.16, 46.36], [-1.34, 0.99, 45.54], [-4.46, 3.47, 44.67], [-2.07, 2.18, 44.18], [-3.72, 2.27, 43.31], [-2.93, 3.67, 42.44], [-2.99, 1.09, 41.96], [-1.34, 0.98, 41.09], [-4.46, 3.46, 40.22], [-2.07, 2.17, 39.74], [-3.72, 2.27, 38.87], [-2.93, 3.67, 37.99], [-2.99, 1.09, 37.52], [-1.34, 0.98, 36.64], [-4.46, 3.47, 35.77], [-2.07, 2.17, 35.27], [-3.73, 2.28, 34.43], [-2.96, 3.74, 33.59], [-3.09, 1.23, 32.99], [-1.32, 0.97, 32.25], [-4.56, 3.64, 31.26], [-4.64, 1.12, 48.72], [-6.12, 0.94, 47.73], [-5.47, 2.52, 46.96], [-5.35, 5.03, 46.36], [-3.66, 4.86, 45.54], [-6.91, 2.18, 44.67], [-4.52, 0.88, 44.18], [-6.17, 0.98, 43.31], [-5.38, 2.38, 42.44], [-5.32, 4.96, 41.96], [-3.66, 4.86, 41.09], [-6.91, 2.17, 40.22], [-4.52, 0.88, 39.74], [-6.17, 0.98, 38.87], [-5.38, 2.38, 37.99], [-5.32, 4.96, 37.52], [-3.66, 4.86, 36.64], [-6.91, 2.18, 35.76], [-4.52, 0.88, 35.27], [-6.17, 0.99, 34.41], [-5.42, 2.45, 33.59], [-5.41, 5.1, 32.96], [-3.6, 4.78, 32.22], [-7.04, 2.37, 31.26], [-6.97, 4.99, 48.72], [-8.45, 4.81, 47.73], [-7.92, 1.23, 46.96], [-7.8, 3.74, 46.36], [-6.11, 3.57, 45.54], [-9.36, 0.89, 44.67], [-6.85, 4.76, 44.18], [-8.5, 4.86, 43.31], [-7.83, 1.09, 42.44], [-7.77, 3.67, 41.96], [-6.11, 3.56, 41.09], [-9.35, 0.88, 40.22], [-6.85, 4.75, 39.74], [-8.5, 4.86, 38.87], [-7.83, 1.09, 37.99], [-7.77, 3.67, 37.52], [-6.11, 3.56, 36.64], [-9.36, 0.89, 35.76], [-6.85, 4.76, 35.26], [-8.5, 4.87, 34.42], [-7.88, 1.17, 33.57], [-7.86, 3.83, 32.97], [-6.06, 3.5, 32.22], [-9.54, 1.23, 31.15]], "relaxed_positions_A": [[-3.53, 2.28, 7.28], [-1.25, 0.31, 7.28], [-4.75, 3.88, 7.81], [-2.39, 1.29, 8.39], [-3.36, 4.89, 8.91], [-1.3, 2.85, 8.91], [-1.37, 0.31, 10.06], [-3.41, 2.28, 10.06], [-2.33, 3.87, 10.51], [-4.81, 1.29, 11.31], [-1.09, 3.09, 11.69], [-3.57, 4.65, 11.69], [-3.63, 2.07, 13.04], [-1.15, 0.51, 13.04], [-4.75, 3.87, 13.38], [-2.39, 1.29, 14.24], [-3.35, 4.84, 14.66], [-1.31, 2.91, 14.66], [-1.37, 0.33, 15.84], [-3.41, 2.25, 15.84], [-2.33, 3.87, 16.25], [-4.81, 1.29, 17.11], [-1.09, 3.09, 17.45], [-3.57, 4.65, 17.45], [-3.63, 2.07, 18.82], [-1.15, 0.51, 18.82], [-4.75, 3.87, 19.17], [-2.39, 1.29, 20.02], [-3.35, 4.84, 20.44], [-1.31, 2.91, 20.44], [-1.37, 0.33, 21.62], [-3.41, 2.25, 21.62], [-2.33, 3.87, 22.03], [-4.81, 1.29, 22.89], [-1.09, 3.09, 23.23], [-3.57, 4.65, 23.23], [-3.61, 2.08, 24.59], [-1.15, 0.52, 24.6], [-4.74, 3.87, 24.97], [-2.37, 1.32, 25.79], [-3.34, 4.89, 26.23], [-1.3, 2.93, 26.23], [-1.33, 0.32, 27.42], [-3.42, 2.35, 27.34], [-2.31, 3.9, 27.89], [-4.81, 1.31, 28.39], [-1.22, 2.91, 29.05], [-3.5, 4.88, 28.97], [-8.37, 2.28, 7.28], [-6.09, 0.31, 7.28], [0.09, 3.88, 7.81], [-7.23, 1.29, 8.39], [-8.2, 4.89, 8.91], [-6.13, 2.85, 8.91], [-6.21, 0.31, 10.06], [-8.25, 2.28, 10.06], [-7.17, 3.87, 10.51], [0.03, 1.29, 11.31], [-5.93, 3.09, 11.69], [-8.4, 4.65, 11.69], [-8.46, 2.07, 13.04], [-5.99, 0.51, 13.04], [0.09, 3.87, 13.38], [-7.23, 1.29, 14.24], [-8.18, 4.84, 14.66], [-6.15, 2.91, 14.66], [-6.21, 0.33, 15.84], [-8.24, 2.25, 15.84], [-7.17, 3.87, 16.25], [0.03, 1.29, 17.11], [-5.93, 3.09, 17.45], [-8.4, 4.65, 17.45], [-8.46, 2.07, 18.82], [-5.99, 0.51, 18.82], [0.09, 3.87, 19.17], [-7.23, 1.29, 20.02], [-8.18, 4.84, 20.44], [-6.15, 2.91, 20.44], [-6.21, 0.33, 21.62], [-8.24, 2.25, 21.62], [-7.17, 3.87, 22.03], [0.03, 1.29, 22.89], [-5.93, 3.09, 23.23], [-8.4, 4.65, 23.23], [-8.48, 2.07, 24.59], [-6.0, 0.5, 24.59], [0.08, 3.87, 24.94], [-7.25, 1.27, 25.77], [-8.19, 4.82, 26.21], [-6.16, 2.86, 26.19], [-6.21, 0.26, 27.33], [-8.28, 2.25, 27.41], [-7.19, 3.85, 27.85], [-9.63, 1.27, 28.65], [-5.97, 2.93, 28.92], [-8.29, 4.78, 29.04], [-9.43, 3.7, 48.71], [-1.23, 3.51, 47.71], [-0.58, 5.09, 46.95], [-0.59, 2.44, 46.34], [-8.57, 2.27, 45.52], [-2.03, 4.75, 44.65], [-9.31, 3.46, 44.16], [-1.29, 3.56, 43.29], [-0.49, 4.95, 42.42], [-0.55, 2.37, 41.94], [-8.57, 2.27, 41.07], [-2.02, 4.75, 40.2], [-9.31, 3.46, 39.72], [-1.29, 3.56, 38.85], [-0.49, 4.95, 37.98], [-0.55, 2.37, 37.5], [-8.57, 2.27, 36.63], [-2.02, 4.74, 35.77], [-9.31, 3.46, 35.27], [-1.29, 3.57, 34.42], [-0.52, 5.03, 33.58], [-0.63, 2.5, 33.01], [-8.53, 2.25, 32.23], [-2.07, 4.95, 31.26], [-2.2, 2.41, 48.71], [-3.68, 2.22, 47.71], [-3.03, 3.8, 46.95], [-3.04, 1.15, 46.34], [-1.35, 0.98, 45.52], [-4.47, 3.46, 44.65], [-2.08, 2.17, 44.16], [-3.74, 2.27, 43.29], [-2.94, 3.66, 42.42], [-3.0, 1.08, 41.94], [-1.35, 0.98, 41.07], [-4.47, 3.46, 40.2], [-2.08, 2.17, 39.72], [-3.74, 2.27, 38.85], [-2.94, 3.66, 37.98], [-3.0, 1.08, 37.5], [-1.35, 0.98, 36.63], [-4.46, 3.45, 35.77], [-2.08, 2.16, 35.27], [-3.74, 2.27, 34.4], [-2.97, 3.73, 33.6], [-3.1, 1.22, 32.97], [-1.31, 0.96, 32.24], [-4.53, 3.59, 31.27], [-4.65, 1.12, 48.71], [-6.13, 0.93, 47.71], [-5.48, 2.51, 46.95], [-5.37, 5.02, 46.34], [-3.68, 4.85, 45.52], [-6.92, 2.17, 44.65], [-4.53, 0.88, 44.16], [-6.19, 0.98, 43.29], [-5.39, 2.37, 42.42], [-5.33, 4.95, 41.94], [-3.68, 4.85, 41.07], [-6.92, 2.17, 40.2], [-4.53, 0.88, 39.72], [-6.19, 0.98, 38.85], [-5.39, 2.37, 37.98], [-5.33, 4.95, 37.5], [-3.68, 4.85, 36.63], [-6.92, 2.16, 35.77], [-4.53, 0.86, 35.26], [-6.18, 0.97, 34.38], [-5.43, 2.44, 33.6], [-5.42, 5.09, 32.93], [-3.59, 4.76, 32.19], [-7.02, 2.33, 31.28], [-6.98, 4.99, 48.71], [-8.46, 4.8, 47.71], [-7.93, 1.22, 46.95], [-7.82, 3.73, 46.34], [-6.13, 3.56, 45.52], [-9.37, 0.88, 44.65], [-6.86, 4.75, 44.16], [-8.51, 4.85, 43.29], [-7.84, 1.08, 42.42], [-7.78, 3.66, 41.94], [-6.13, 3.56, 41.07], [-9.37, 0.88, 40.2], [-6.86, 4.75, 39.72], [-8.51, 4.85, 38.85], [-7.84, 1.08, 37.98], [-7.78, 3.66, 37.5], [-6.13, 3.56, 36.63], [-9.37, 0.87, 35.77], [-6.86, 4.75, 35.26], [-8.51, 4.85, 34.4], [-7.89, 1.16, 33.59], [-7.88, 3.82, 32.96], [-6.05, 3.49, 32.2], [-9.53, 1.2, 31.17]], "largest_force_eV_per_A": 0.066}, "run_times": ["structure search with the learned potential PET-MAD and D3 (192 atoms): 504 s on 16 vCPUs (AMD EPYC).", "r²SCAN+rVV10 potentials and edges of a bulk crystal in our DFT code, 2 runs (6 to 12 atoms): 4 to 5 s each on 16 vCPUs (AMD EPYC).", "HSE06 band edges of a bulk crystal in our DFT code, 2 runs (6 to 12 atoms): 5 to 8 s each on 16 vCPUs (AMD EPYC).", "r²SCAN+rVV10 relaxation of a slab in our DFT code, 3 runs (96 to 192 atoms): 67 to 1,120 s each on 16 vCPUs (AMD EPYC).", "r²SCAN+rVV10 single point of a slab in our DFT code, 3 runs (96 to 192 atoms): 30 to 212 s each on 16 vCPUs (AMD EPYC)."]}